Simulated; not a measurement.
{"material": "Pm-3m TlBr(110) on P6₃/mmc InGaO₃(11-20)", "family": "junctions of semiconductors and insulators", "design": {"substrate": "InGaO3", "film": "TlBr", "fit": 1}, "method": "One abrupt interface between two stoichiometric slabs in vacuum, at 0 K, with the film strained to the substrate. Indices are on the axes of each space group's standard setting. Each crystal was relaxed beforehand in r²SCAN+rVV10 in VASP. The learned potential PET-MAD ranked its faces and endings, and with D3 chose the arrangement, and but for magnetic metals and some other magnets set the film's thinning and inner displacements and each slab's far face, which DFT holds as they are. r²SCAN+rVV10 in our DFT code (PAW, 480 eV, dipole correction) relaxed up to 6 Å on each side of the interface, and the same atoms of each slab alone, for up to three pairs of endings. The values are those of the pair with the highest work of separation less the cost of its two cuts, which is the potential's less what the bare slabs gain in DFT. Band edges are those of the unstrained bulk crystals in HSE06, plus any spin–orbit shift, lined up by the atoms' potentials in each slab's middle, and followed to the interface along any field there. The spin–orbit shifts of TlBr are HSE06's own, on that build. They're how far the whole zone's edges move, against the mean potential, when the coupling is turned on. The spin–orbit shifts of InGaO₃ are from r²SCAN in VASP.", "check_against_measurements": {"summary": "The valence offsets were compared with published measurements on 103 pairs, whatever face was measured, and the conduction offsets on 40, many of them derived from measured gaps. They were 0.91 and 0.93 eV off (root mean square). Half of the valence offsets were within 0.38 eV, but 19 missed by over 1 eV, and the worst by 3.9 eV. Sorted afterwards, those with a face that is said to be made neutral by a partly filled plane, or with a warning of a field, did no better than predicting no change, and those with a gap of over 6 eV were about 1.2 eV off. The work and the dipole are unchecked. About a fifth of the library was added after this comparison: most of its magnets, ordered alloys and semimetals, every crystal of over 24 atoms, and those with Pr, Nd or a noble gas.", "properties": {"valence offset": {"bar": "missed, with a mean error in a change of 0.92 eV, against a bar of 0.35 and 1.76 for predicting no change", "least_change_taken_as_resolved": "0.95 eV"}, "conduction offset": {"bar": "missed, with a mean error in a change of 0.70 eV, against a bar of 0.35 and 1.42 for predicting no change", "least_change_taken_as_resolved": "0.95 eV"}}}, "warnings": ["Nothing tests how far the two crystals would react in time, or whether this interface could be grown. Other faces, endings or oxygen contents can give very different values."], "caution": "Some of these results are doubtful; see the notes after them.", "substrate": {"formula": "InGaO3", "space_group": "P6_3/mmc", "lattice_lengths_A": [3.322, 3.322, 12.027], "face": "(11-20)", "cells_in_the_ending": 1, "outer_planes_before_relaxing": "In₂Ga₂O₆, In₂Ga₂O₆ at 1.7 Å", "on_the_relaxed_bare_face": "each element's outermost atom lies at a depth of 0.0 Å for O, 0.2 Å for In and 0.3 Å for Ga", "hse06_gap_eV": 3.29, "r2scan_rvv10_gap_without_spin_orbit_coupling_eV": 2.19, "spin_orbit_coupling_included": true, "bare_ionisation_energy_eV": 7.2, "bare_electron_affinity_eV": 3.92}, "film": {"formula": "TlBr", "space_group": "Pm-3m", "lattice_lengths_A": [3.952, 3.952, 3.952], "face": "(110)", "cells_in_the_ending": 1, "outer_planes_before_relaxing": "TlBr, TlBr at 2.8 Å", "on_the_relaxed_bare_face": "each element's outermost atom lies at a depth of 0.0 Å for Br and 0.0 Å for Tl", "note": "The lattice lengths are the unstrained crystal's, and the bare levels the strained film's.", "hse06_gap_eV": 1.81, "r2scan_rvv10_gap_without_spin_orbit_coupling_eV": 2.19, "spin_orbit_coupling_included": true, "bare_ionisation_energy_eV": 5.87, "bare_electron_affinity_eV": 4.06}, "fit": "3 cells of TlBr(110) on 1 of InGaO₃(11-20), with [1-10] along [1-100], in 69.2 Å² and 152 atoms; the film is strained by +2.9% and +1.4% in the plane and −1.8% along its normal", "values": {"valence_offset_eV": 1.28, "conduction_offset_eV": -0.2, "work_of_separation_J_per_m2": 0.74, "shortest_distance_across_A": 2.54, "interface_dipole_eV": -0.05, "alignment": "straddling (type I), with the lower conduction edge in TlBr and the higher valence edge in TlBr"}, "standard_errors": {}, "definitions": {"valence_offset_eV": "The film's valence edge less the substrate's.", "conduction_offset_eV": "The film's conduction edge less the substrate's.", "work_of_separation_J_per_m2": "The energy to part the interface into two relaxed slabs, with the film still strained.", "shortest_distance_across_A": "The shortest distance between an atom of the substrate and one of the film.", "interface_dipole_eV": "How far joining raises the film's levels against the substrate's, from where a common vacuum level puts them."}, "search": ["the learned potential PET-MAD, with D3's dispersion, relaxed 32 placings, and has a work of separation of 0.70 J/m² for this one", "InGaO₃ ends, before relaxing and in one cell of its face, in In₂Ga₂O₆, In₂Ga₂O₆ at 1.7 Å", "TlBr ends, before relaxing and in one cell of its face, in TlBr, TlBr at 2.8 Å"], "other_endings": [], "bonding": "shortest distance across 2.54 Å (Tl–O, the film's atom first); contacts within 1.17 times their covalent radii and 0.7 Å of both atoms' shortest: Br–In 2.9 per nm² at 2.73–2.77 Å, Tl–Ga 1.4 per nm² at 3.12 Å", "structure": {"cell_A": [[5.753, 0.0, 0.0], [0.0, 12.027, 0.0], [0.0, 0.0, 50.4]], "symbols": "In In Ga Ga O O O O O O In In Ga Ga O O O O O O In In Ga Ga O O O O O O In In Ga Ga O O O O O O In In Ga Ga O O O O O O In In Ga Ga O O O O O O In In Ga Ga O O O O O O In In Ga Ga O O O O O O In In Ga Ga O O O O O O In In Ga Ga O O O O O O In In Ga Ga O O O O O O Tl Br Tl Br Tl Br Tl Br Tl Br Tl Br Tl Br Tl Br Tl Br Tl Br Tl Br Tl Br Tl Br Tl Br Tl Br Tl Br Tl Br Tl Br Tl Br Tl Br Tl Br", "substrate_atoms": 110, "positions_from_the_learned_potential_A": [[5.73, 11.67, 7.47], [0.03, 5.65, 7.47], [4.19, 2.96, 7.55], [1.57, 8.97, 7.54], [0.24, 3.33, 7.37], [5.51, 9.35, 7.37], [4.14, 1.07, 7.31], [1.91, 10.85, 7.27], [1.61, 7.08, 7.31], [3.85, 4.84, 7.26], [2.87, 0.06, 8.89], [2.88, 6.08, 8.89], [1.09, 2.98, 9.0], [4.67, 9.0, 9.0], [2.98, 2.9, 9.01], [2.77, 8.91, 9.01], [0.97, 1.01, 8.91], [4.65, 10.97, 9.17], [4.79, 7.02, 8.91], [1.11, 4.96, 9.17], [5.74, 0.05, 10.68], [0.01, 6.07, 10.68], [3.88, 3.02, 10.69], [1.87, 9.03, 10.69], [0.05, 2.94, 10.63], [5.7, 8.95, 10.63], [3.82, 1.06, 10.68], [1.88, 10.99, 10.63], [1.93, 7.07, 10.68], [3.88, 4.97, 10.63], [2.88, 0.0, 12.32], [2.88, 6.01, 12.32], [0.96, 3.01, 12.32], [4.79, 9.02, 12.32], [2.88, 3.01, 12.32], [2.88, 9.02, 12.32], [0.96, 1.05, 12.32], [4.79, 10.98, 12.32], [4.79, 7.07, 12.32], [0.96, 4.96, 12.32], [5.75, 0.0, 13.98], [5.75, 6.01, 13.98], [3.84, 3.01, 13.98], [1.92, 9.02, 13.98], [5.75, 3.01, 13.98], [5.75, 9.02, 13.98], [3.84, 1.05, 13.98], [1.92, 10.98, 13.98], [1.92, 7.07, 13.98], [3.84, 4.96, 13.98], [2.88, 0.0, 15.64], [2.88, 6.01, 15.64], [0.96, 3.01, 15.64], [4.79, 9.02, 15.64], [2.88, 3.01, 15.64], [2.88, 9.02, 15.64], [0.96, 1.05, 15.64], [4.79, 10.98, 15.64], [4.79, 7.07, 15.64], [0.96, 4.96, 15.64], [5.75, 0.0, 17.3], [5.75, 6.01, 17.3], [3.84, 3.01, 17.3], [1.92, 9.02, 17.3], [5.75, 3.01, 17.3], [5.75, 9.02, 17.3], [3.84, 1.05, 17.3], [1.92, 10.98, 17.3], [1.92, 7.07, 17.3], [3.84, 4.96, 17.3], [2.88, 0.0, 18.96], [2.88, 6.01, 18.96], [0.96, 3.01, 18.96], [4.79, 9.02, 18.96], [2.88, 3.01, 18.96], [2.88, 9.02, 18.96], [0.96, 1.05, 18.96], [4.79, 10.98, 18.96], [4.79, 7.07, 18.96], [0.96, 4.96, 18.96], [0.01, 11.97, 20.62], [5.74, 5.97, 20.6], [3.87, 2.99, 20.56], [1.88, 9.01, 20.58], [0.04, 3.07, 20.63], [5.7, 9.09, 20.65], [3.88, 1.03, 20.66], [1.93, 10.97, 20.6], [1.88, 7.06, 20.65], [3.83, 4.95, 20.59], [2.9, 11.96, 22.36], [2.87, 5.95, 22.35], [1.04, 3.04, 22.24], [4.68, 9.03, 22.28], [2.93, 3.1, 22.2], [2.79, 9.13, 22.25], [1.1, 1.04, 22.15], [4.82, 11.04, 22.46], [4.68, 7.03, 22.16], [0.95, 5.02, 22.38], [0.05, 0.44, 23.9], [0.01, 6.3, 23.89], [4.08, 3.06, 23.69], [1.58, 9.07, 23.75], [0.13, 2.73, 23.81], [5.53, 8.66, 23.88], [3.76, 1.18, 24.07], [1.72, 10.94, 24.01], [1.99, 7.22, 24.02], [3.98, 4.93, 24.0], [3.47, 11.07, 43.13], [0.55, 1.07, 43.14], [0.56, 11.08, 40.45], [3.43, 1.06, 40.46], [3.44, 11.08, 37.61], [0.56, 1.06, 37.61], [0.56, 11.08, 34.86], [3.44, 1.06, 34.86], [3.44, 11.08, 32.11], [0.56, 1.06, 32.11], [0.51, 11.0, 29.27], [3.42, 1.14, 29.29], [3.2, 11.23, 26.11], [0.58, 1.01, 26.53], [3.47, 3.05, 43.13], [0.55, 5.08, 43.14], [0.56, 3.07, 40.45], [3.43, 5.07, 40.46], [3.44, 3.07, 37.61], [0.56, 5.07, 37.61], [0.56, 3.07, 34.86], [3.44, 5.07, 34.86], [3.44, 3.07, 32.11], [0.56, 5.07, 32.11], [0.53, 3.04, 29.49], [3.41, 5.02, 29.29], [3.39, 3.11, 26.76], [0.59, 5.16, 26.36], [3.47, 7.06, 43.13], [0.55, 9.09, 43.14], [0.56, 7.07, 40.45], [3.43, 9.08, 40.46], [3.44, 7.07, 37.61], [0.56, 9.08, 37.61], [0.56, 7.07, 34.86], [3.44, 9.08, 34.86], [3.44, 7.07, 32.11], [0.56, 9.08, 32.11], [0.48, 7.11, 29.23], [3.52, 9.08, 29.47], [3.22, 7.01, 26.21], [0.84, 9.09, 26.77]], "relaxed_positions_A": [[5.73, 11.67, 7.47], [0.03, 5.65, 7.47], [4.19, 2.96, 7.55], [1.57, 8.97, 7.54], [0.24, 3.33, 7.37], [5.51, 9.35, 7.37], [4.14, 1.07, 7.31], [1.91, 10.85, 7.27], [1.61, 7.08, 7.31], [3.85, 4.84, 7.26], [2.87, 0.06, 8.89], [2.88, 6.08, 8.89], [1.09, 2.98, 9.0], [4.67, 9.0, 9.0], [2.98, 2.9, 9.01], [2.77, 8.91, 9.01], [0.97, 1.01, 8.91], [4.65, 10.97, 9.17], [4.79, 7.02, 8.91], [1.11, 4.96, 9.17], [5.74, 0.05, 10.68], [0.01, 6.07, 10.68], [3.88, 3.02, 10.69], [1.87, 9.03, 10.69], [0.05, 2.94, 10.63], [5.7, 8.95, 10.63], [3.82, 1.06, 10.68], [1.88, 10.99, 10.63], [1.93, 7.07, 10.68], [3.88, 4.97, 10.63], [2.88, 0.0, 12.32], [2.88, 6.01, 12.32], [0.96, 3.01, 12.32], [4.79, 9.02, 12.32], [2.88, 3.01, 12.32], [2.88, 9.02, 12.32], [0.96, 1.05, 12.32], [4.79, 10.98, 12.32], [4.79, 7.07, 12.32], [0.96, 4.96, 12.32], [5.75, 0.0, 13.98], [5.75, 6.01, 13.98], [3.84, 3.01, 13.98], [1.92, 9.02, 13.98], [5.75, 3.01, 13.98], [5.75, 9.02, 13.98], [3.84, 1.05, 13.98], [1.92, 10.98, 13.98], [1.92, 7.07, 13.98], [3.84, 4.96, 13.98], [2.88, 0.0, 15.64], [2.88, 6.01, 15.64], [0.96, 3.01, 15.64], [4.79, 9.02, 15.64], [2.88, 3.01, 15.64], [2.88, 9.02, 15.64], [0.96, 1.05, 15.64], [4.79, 10.98, 15.64], [4.79, 7.07, 15.64], [0.96, 4.96, 15.64], [5.75, 0.0, 17.3], [5.75, 6.01, 17.3], [3.84, 3.01, 17.3], [1.92, 9.02, 17.3], [5.75, 3.01, 17.3], [5.75, 9.02, 17.3], [3.84, 1.05, 17.3], [1.92, 10.98, 17.3], [1.92, 7.07, 17.3], [3.84, 4.96, 17.3], [2.88, 0.0, 18.96], [2.88, 6.01, 18.96], [0.96, 3.01, 18.96], [4.79, 9.02, 18.96], [2.88, 3.01, 18.96], [2.88, 9.02, 18.96], [0.96, 1.05, 18.96], [4.79, 10.98, 18.96], [4.79, 7.07, 18.96], [0.96, 4.96, 18.96], [0.01, 11.97, 20.62], [5.74, 5.98, 20.61], [3.87, 2.99, 20.57], [1.88, 9.01, 20.59], [0.04, 3.07, 20.62], [5.7, 9.09, 20.65], [3.88, 1.04, 20.65], [1.93, 10.97, 20.59], [1.88, 7.06, 20.65], [3.83, 4.95, 20.59], [2.89, 11.95, 22.36], [2.87, 5.94, 22.35], [1.04, 3.04, 22.24], [4.67, 9.02, 22.29], [2.93, 3.1, 22.21], [2.79, 9.14, 22.26], [1.1, 1.04, 22.15], [4.82, 11.04, 22.45], [4.68, 7.03, 22.16], [0.95, 5.02, 22.38], [0.05, 0.43, 23.9], [0.0, 6.28, 23.89], [4.07, 3.06, 23.7], [1.57, 9.07, 23.76], [0.12, 2.73, 23.8], [5.52, 8.67, 23.89], [3.75, 1.18, 24.06], [1.71, 10.94, 23.99], [1.98, 7.21, 24.0], [3.98, 4.93, 24.0], [3.49, 11.07, 43.02], [0.57, 1.07, 43.03], [0.58, 11.08, 40.35], [3.45, 1.06, 40.36], [3.46, 11.08, 37.5], [0.58, 1.06, 37.5], [0.58, 11.08, 34.76], [3.46, 1.06, 34.76], [3.46, 11.08, 32.01], [0.58, 1.06, 32.01], [0.52, 11.0, 29.25], [3.44, 1.13, 29.22], [3.22, 11.25, 26.08], [0.62, 1.0, 26.51], [3.49, 3.05, 43.02], [0.57, 5.07, 43.03], [0.58, 3.06, 40.35], [3.45, 5.07, 40.36], [3.46, 3.06, 37.5], [0.58, 5.07, 37.5], [0.58, 3.06, 34.76], [3.46, 5.07, 34.76], [3.46, 3.06, 32.01], [0.58, 5.07, 32.01], [0.55, 3.05, 29.45], [3.43, 5.02, 29.22], [3.4, 3.11, 26.75], [0.62, 5.15, 26.34], [3.49, 7.06, 43.02], [0.57, 9.08, 43.03], [0.58, 7.07, 40.35], [3.45, 9.08, 40.36], [3.46, 7.07, 37.5], [0.58, 9.08, 37.5], [0.58, 7.07, 34.76], [3.46, 9.08, 34.76], [3.46, 7.07, 32.01], [0.58, 9.08, 32.01], [0.49, 7.12, 29.21], [3.56, 9.07, 29.39], [3.24, 6.99, 26.19], [0.91, 9.08, 26.75]], "largest_force_eV_per_A": 0.032}, "notes_on_the_results": {"warnings": ["The comparison with measurements had no search of the whole zone, and took every spin–orbit shift from r²SCAN, so it doesn't test how the edges of TlBr are found here."]}, "run_times": ["structure search with the learned potential PET-MAD and D3 (152 atoms): 374 s on 16 vCPUs (Intel Xeon).", "r²SCAN+rVV10 potentials and edges of a bulk crystal in our DFT code, 2 runs (2 to 10 atoms): 5 to 6 s each on 16 vCPUs (AMD EPYC, Intel Xeon).", "HSE06 band edges of a bulk crystal in our DFT code, 2 runs (2 to 10 atoms): 5 to 8 s each on 16 vCPUs (AMD EPYC).", "r²SCAN+rVV10 relaxation of a slab in our DFT code, 3 runs (42 to 152 atoms): 61 to 512 s each on 16 vCPUs (Intel Xeon).", "r²SCAN+rVV10 single point of a slab in our DFT code, 3 runs (42 to 152 atoms): 20 to 169 s each on 16 vCPUs (AMD EPYC, Intel Xeon).", "HSE06 band edges of InGaO₃, at listed points and over the zone, in our DFT code (10 atoms): 13 s on 16 vCPUs (AMD EPYC).", "HSE06 band edges of TlBr, at listed points and over the zone, in our DFT code (2 atoms): 7 s on 16 vCPUs (AMD EPYC).", "HSE06 band edges of TlBr over the zone, without and with spin–orbit coupling, each started from r²SCAN, in our DFT code (2 atoms): 58 s on 16 vCPUs (Intel Xeon)."]}